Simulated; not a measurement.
{"title": "Ordered monolayers of R–SH (R = 11-hydroxyundecyl) on bare W(110)", "method": "Plane-wave PAW DFT in VASP 6.6.1, at 0 K with no vibrations. rev-vdW-DF2 relaxed the structures, and r²SCAN+rVV10, optB88-vdW and BEEF-vdW are single points on those. The three vdW-DFs use VASP's recommended PAW datasets at 500 eV, and r²SCAN+rVV10 harder ones at 600 eV. The single points have real-space projectors, a dipole correction and on a metal a finer mesh of k-points than the relaxations. Smearing is Gaussian, of 0.15 eV on a metal and otherwise 0.03, and energies are extrapolated to none. At each density, rigid molecules with extended chains were packed from random starts, the learned potential PET-MAD-S with D3 relaxed and varied the best of those, and DFT relaxed the lowest few. The free molecule is the lowest of up to four conformers, with its chain extended.", "known_errors": "This kind of calculation missed our marks against measured monolayers, each of which was compared at its measured density, or else at the one with the lowest energy per molecule. For 33 layers the change of work function was off by 0.5 to 0.6 eV (69 to 87%, by the functional), mostly too negative, which is about as poor as guessing one value. Only 8 of those were measured from a clean face, and there rev-vdW-DF2 was off by 0.4 eV (56%). The tilts of 22 were off by 23° (109%), mostly too large. The thicknesses of 13 were off by 18%, and the densities of 18 by 19%, both mostly too small. The energies are unchecked. A second, harder search of 55 random layers found a packing over 0.1 eV lower for 3 of them, by up to 0.3 eV (16%). It moved their changes of work function, which depend strongly on the packing, by about 0.14 eV (12%) on average, and by up to 1.6 eV. Finer k-points moved 16 layers' energies by at most 0.02 eV (0.3% on average). The layer is a perfect crystal with at most three molecules in its cell, on a flat face. So small a cell can space the heads unevenly, which overstates a layer's crowding. A real layer has disordered chains, domains and pinholes, and may rebuild the face, as thiolates do on Cu, Ag and Au by binding adatoms. The search started from the stated form of the head, with acidic protons free to move, so another form may be lower. No barrier to forming the layer, or to its falling apart, was calculated. The energies leave out the entropy that a gas loses on binding, and any solvent, so they don't by themselves say which density forms. ", "face": {"name": "bare W(110)", "made": "The slab was cut from the bulk crystal, with 4 atomic layers. The lowest 2 are held at the bulk's places. It keeps the lattice constants of r²SCAN+rVV10, and was relaxed again in each layer's own cell."}, "molecule": {"formula": "C₁₁H₂₄OS", "smiles": "SCCCCCCCCCCCO", "R": "11-hydroxyundecyl"}, "equation": "R–SH → RS* + ½ H₂", "notation": "* marks what is on the face, and a negative energy is downhill from the clean face and the gas. A tilt is from the face's normal, and the thickness runs from the clean face's highest atom to each molecule's highest, both other than H, and is averaged over the cell's molecules. The change of work function is that of the vacuum level over the face, against that under the slab.", "layers": [{"molecules_per_nm²": 4.72, "area_per_molecule_Å²": 21.2, "molecules_in_the_cell": 1, "k_points": "9×10", "energy_of_the_equation_per_molecule_eV": {"rev-vdW-DF2": -3.32, "r²SCAN+rVV10": -3.51, "optB88-vdW": -3.61, "BEEF-vdW": -2.85}, "energy_per_area_in_rev-vdW-DF2_eV_per_nm²": -15.7, "change_of_work_function_eV": {"rev-vdW-DF2": -2.98, "r²SCAN+rVV10": -3.11, "optB88-vdW": -2.93, "BEEF-vdW": -2.84}, "work_function_of_the_clean_slab_eV": {"rev-vdW-DF2": 5.07, "r²SCAN+rVV10": 5.02, "optB88-vdW": 5.07, "BEEF-vdW": 5.07}, "tilt_of_each_tail_degrees": [35], "thickness_Å": 14.4, "gauche_bonds_within_the_cell's_tails": 0, "each_molecule's_bonds_to_the_face_Å": ["S–W 2.45, S–W 2.49, S–W 2.51"], "packings_relaxed_with_the_potential": 55, "DFT's_other_packings_above_it_eV_per_molecule": [0.02, 0.07]}, {"molecules_per_nm²": 4.04, "area_per_molecule_Å²": 24.7, "molecules_in_the_cell": 2, "k_points": "5×8", "energy_of_the_equation_per_molecule_eV": {"rev-vdW-DF2": -3.33, "r²SCAN+rVV10": -3.54, "optB88-vdW": -3.63, "BEEF-vdW": -2.79}, "energy_per_area_in_rev-vdW-DF2_eV_per_nm²": -13.5, "change_of_work_function_eV": {"rev-vdW-DF2": -1.7, "r²SCAN+rVV10": -1.83, "optB88-vdW": -1.66, "BEEF-vdW": -1.59}, "work_function_of_the_clean_slab_eV": {"rev-vdW-DF2": 5.07, "r²SCAN+rVV10": 5.02, "optB88-vdW": 5.07, "BEEF-vdW": 5.07}, "tilt_of_each_tail_degrees": [47, 46], "thickness_Å": 12.5, "gauche_bonds_within_the_cell's_tails": 0, "each_molecule's_bonds_to_the_face_Å": ["S–W 2.47, S–W 2.50, S–W 2.50", "S–W 2.42, S–W 2.48, S–W 2.52"], "packings_relaxed_with_the_potential": 78, "DFT's_other_packings_above_it_eV_per_molecule": [0.02, 0.03]}, {"molecules_per_nm²": 3.54, "area_per_molecule_Å²": 28.3, "molecules_in_the_cell": 1, "k_points": "8×8", "energy_of_the_equation_per_molecule_eV": {"rev-vdW-DF2": -3.4, "r²SCAN+rVV10": -3.56, "optB88-vdW": -3.69, "BEEF-vdW": -2.94}, "energy_per_area_in_rev-vdW-DF2_eV_per_nm²": -12.0, "change_of_work_function_eV": {"rev-vdW-DF2": -2.62, "r²SCAN+rVV10": -2.72, "optB88-vdW": -2.58, "BEEF-vdW": -2.5}, "work_function_of_the_clean_slab_eV": {"rev-vdW-DF2": 5.07, "r²SCAN+rVV10": 5.01, "optB88-vdW": 5.05, "BEEF-vdW": 5.05}, "tilt_of_each_tail_degrees": [51], "thickness_Å": 11.5, "gauche_bonds_within_the_cell's_tails": 0, "each_molecule's_bonds_to_the_face_Å": ["S–W 2.45, S–W 2.50, S–W 2.51"], "packings_relaxed_with_the_potential": 71, "DFT's_other_packings_above_it_eV_per_molecule": [0.01, 0.09]}], "between_the_densities": {"molecules_per_nm²_with_the_lowest_energy_per_molecule": {"rev-vdW-DF2": 3.54, "r²SCAN+rVV10": 3.54, "optB88-vdW": 3.54, "BEEF-vdW": 3.54}, "one_density_is_within_0.05_eV_of_the_lowest_in_every_method": true, "energy_of_each_added_molecule_eV": {"from 3.54 to 4.04 per nm²": {"rev-vdW-DF2": -2.8, "r²SCAN+rVV10": -3.4, "optB88-vdW": -3.2, "BEEF-vdW": -1.7}, "from 4.04 to 4.72 per nm²": {"rev-vdW-DF2": -3.2, "r²SCAN+rVV10": -3.3, "optB88-vdW": -3.5, "BEEF-vdW": -3.2}}, "note": "An added molecule's energy is a small difference between two layers, which magnifies their errors several times."}, "structure_of_one_layer": {"molecules_per_nm²": 4.72, "cell_Å": [[0.913, 5.162, 0.0], [-3.65, 2.581, 0.0], [0.0, 0.0, 42.0]], "atoms_Å": ["W -2.74 3.87 1.00 held", "W -1.83 5.16 3.24 held", "W -1.83 1.29 5.49", "W -0.91 2.60 7.68", "W 0.00 3.87 1.00 held", "W 0.00 0.00 3.24 held", "W -2.75 3.87 5.47", "W -1.84 5.16 7.69", "W -1.83 1.29 1.00 held", "W -0.91 2.58 3.24 held", "W -0.00 3.88 5.48", "W -3.66 2.60 7.69", "S -0.53 6.16 9.50", "C 0.13 5.46 11.13", "C -0.92 4.54 11.74", "C -0.58 4.11 13.17", "C -1.67 3.26 13.82", "C -1.36 2.89 15.27", "C -2.45 2.05 15.93", "C -2.14 1.71 17.39", "C -3.23 0.86 18.06", "C -2.94 0.53 19.52", "C -4.02 -0.36 20.14", "C -3.71 -0.75 21.58", "O -4.82 -1.53 22.08", "H 1.08 4.95 10.91", "H 0.33 6.34 11.76", "H -1.04 3.65 11.08", "H -1.90 5.06 11.73", "H 0.39 3.57 13.18", "H -0.41 5.02 13.79", "H -2.63 3.80 13.78", "H -1.82 2.34 13.22", "H -1.21 3.82 15.86", "H -0.39 2.35 15.32", "H -2.59 1.11 15.36", "H -3.41 2.58 15.87", "H -2.01 2.65 17.96", "H -1.18 1.18 17.46", "H -4.20 1.39 17.99", "H -3.36 -0.08 17.49", "H -2.85 1.46 20.11", "H -1.95 0.03 19.60", "H -4.13 -1.29 19.55", "H -4.99 0.15 20.11", "H -3.58 0.17 22.19", "H -2.77 -1.33 21.63", "H -4.54 -1.96 22.90"]}, "run_times": ["rev-vdW-DF2 relaxation of a molecule in VASP, with the learned potential PET-MAD-S choosing the steps, 4 runs (37 atoms): 345 to 493 s each on 32 vCPUs (AMD EPYC, Intel Xeon).", "single points of a molecule in VASP, in rev-vdW-DF2, optB88-vdW, BEEF-vdW (37 atoms): 361 s on 32 vCPUs (AMD EPYC).", "single points of a molecule in VASP, in r²SCAN+rVV10 (37 atoms): 386 s on 32 vCPUs (Intel Xeon).", "rev-vdW-DF2 relaxation of a molecule in VASP, with the learned potential PET-MAD-S choosing the steps (2 atoms): 160 s on 8 vCPUs (AMD EPYC).", "single points of a molecule in VASP, in rev-vdW-DF2, optB88-vdW, BEEF-vdW (2 atoms): 206 s on 8 vCPUs (AMD EPYC).", "single points of a molecule in VASP, in r²SCAN+rVV10 (2 atoms): 183 s on 8 vCPUs (AMD EPYC).", "search over packings with the learned potential PET-MAD-S and D3, 2 runs (48 to 52 atoms): 192 to 217 s each on 16 vCPUs (AMD EPYC, Intel Xeon).", "rev-vdW-DF2 relaxation in VASP, with the learned potential PET-MAD-S choosing the steps, 12 runs (12 to 48 atoms): 760 to 4,948 s each on 16 vCPUs (AMD EPYC, Intel Xeon).", "single points in VASP, in rev-vdW-DF2, optB88-vdW, BEEF-vdW, 7 runs (12 to 48 atoms): 2,032 to 4,755 s each on 16 vCPUs (AMD EPYC, Intel Xeon).", "single points in VASP, in r²SCAN+rVV10, 6 runs (12 to 100 atoms): 2,020 to 11,143 s each on 32 vCPUs (AMD EPYC, Intel Xeon).", "single points in VASP, in rev-vdW-DF2, with spin (48 atoms): 895 s on 16 vCPUs (AMD EPYC).", "search over packings with the learned potential PET-MAD-S and D3 (100 atoms): 560 s on 32 vCPUs (AMD EPYC).", "rev-vdW-DF2 relaxation in VASP, with the learned potential PET-MAD-S choosing the steps, 6 runs (52 to 100 atoms): 935 to 4,638 s each on 32 vCPUs (AMD EPYC, Intel Xeon).", "single points in VASP, in rev-vdW-DF2, optB88-vdW, BEEF-vdW, 5 runs (52 to 100 atoms): 1,716 to 5,182 s each on 32 vCPUs (AMD EPYC).", "single points in VASP, in rev-vdW-DF2, with spin, 2 runs (52 to 100 atoms): 814 to 2,407 s each on 32 vCPUs (AMD EPYC)."]}